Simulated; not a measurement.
{"formula": "K3LiAs2O7", "space_group": "C222_1", "property": "orbital make-up of the electronic states", "method": {"name": "r²SCAN, with Löwdin's projections of the states", "program": "our DFT code", "known_error": "In our tests on 61 crystals, our DFT code and VASP agreed within 0.05 eV on a centre and 1 point on a share nine times in ten, but another choice of orbitals often changes a share by 10 to 60% of itself, and typically moves a centre by 0.1 eV, or by 0.3 for an early metal's d and 0.7 for a metal's p."}, "notes": ["Our DFT code projects the states on free atoms' orbitals, made orthogonal by Löwdin's method, and our own script averages over energy, so counts and shares are approximate.", "A shell's centre is the mean energy of the middle 80% of its filled states, over all its element's atoms, and its marks are the means around their 10% and 90% points. Its count includes its share of the bonds, so a formally empty shell has one too.", "What a shell has below the lowest energy that is counted, as in the 2s bands of N, O and F, is left out, so its count can be short.", "Energies are from the valence-band top, and states are counted down to −12 eV, or −17 for K 3p and As 4s. A shell may have gaps between its marks, so its centre is a mean and needn't be a level. Weight in a distant band can pull a mark far out, and the centre too.", "The shares of the highest filled and the lowest empty state are means over any states that are degenerate with them. Those within 0.3 eV can differ, since a flatter band nearby can outweigh that state.", "The remaining notes are on the crystal's structure and ground state.", "The gap in r²SCAN is typically 20 to 30% too narrow, by our tests."], "caution": "Some of these results are doubtful; see the notes after them.", "structure": {"cell": {"a": 6.222, "b": 9.617, "c": 13.626}, "sites": [["K", "4a", 0.1428, 0, 0], ["K", "8c", 0.1247, 0.3407, 0.1246], ["Li", "4b", 0, 0.984, 0.25], ["As", "8c", 0.1401, 0.3114, 0.8479], ["O", "4b", 0, 0.6057, 0.25], ["O", "8c", 0.0276, 0.3191, 0.557], ["O", "8c", 0.1395, 0.0891, 0.3581], ["O", "8c", 0.2001, 0.1486, 0.814]], "relaxed_in": "r²SCAN", "starting_structure": "a guess, made by putting other elements into another crystal's structure, and relaxing or resizing it with learned potentials"}, "values": {"filled_shells": {"K 3p": {"electrons_per_atom": 6.0, "centre_eV": -11.02, "lower_mark_eV": -11.1, "upper_mark_eV": -10.9}, "As 4s": {"electrons_per_atom": 0.5, "centre_eV": -7.64, "lower_mark_eV": -8.7, "upper_mark_eV": -6.1}, "As 4p": {"electrons_per_atom": 1.2, "centre_eV": -3.91, "lower_mark_eV": -6.2, "upper_mark_eV": -2.2}, "O 2p": {"electrons_per_atom": 5.1, "centre_eV": -1.61, "lower_mark_eV": -5.0, "upper_mark_eV": -0.2}}, "shares_within_0.3_eV_of_the_valence_band_top_percent": {"O 2p": 98, "the rest": 2}, "shares_within_0.3_eV_of_the_conduction_band_bottom_percent": {"O 2p": 19, "As 4s": 13, "As 4p": 1, "the rest": 68}, "shares_of_the_highest_filled_state_percent": {"O 2p": 98, "the rest": 2}, "shares_of_the_lowest_empty_state_percent": {"O 2p": 16, "As 4s": 11, "As 4p": 1, "the rest": 72}}, "ground_state": {"method": "r²SCAN", "program": "our DFT code", "energy_above_hull_meV_per_atom": 0, "magnetic_order": "none"}, "notes_on_the_results": {"notes": ["The highest energy at which K 3p holds most of the states is −10.83 eV, and the next band begins 2.10 eV above that.", "The rest of the states lies in shells that aren't named, such as most elements' outer s, or in no orbital, as between the atoms. At the conduction-band bottom it is so large that the named shells are a poor description. Most metals' empty p shells aren't projected on, so their neighbours' counts and shares take in part of that weight."]}, "run_times": {"this_property": ["Our DFT code, r²SCAN single point with density of states (26 atoms, 75 k-points, 484-point k-mesh for the density of states): 2.1 min on 16 vCPUs (Intel Xeon)."]}}